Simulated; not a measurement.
{"subject": "a clean grain boundary", "material": "IrAl (CsCl type)", "boundary": "Σ3 (110) twist boundary", "method": "Plane-wave PAW DFT in our DFT code, at 0 K, without vibrations or spin–orbit coupling. The cell is a periodic bicrystal of 78 atoms, with two equivalent boundaries about 14 Å apart. r²SCAN relaxed its atoms (to 0.01 eV/Å, from a shaken start in place of the program's test for saddles) and its third vector, with the other two held at r²SCAN's bulk lattice. The boundary's energy is the bicrystal's excess over the perfect crystal, on the same k-points in the plane. The work of separation is the energy to part one boundary into two faces in the same repeat, so it has no plastic work and no larger reconstruction. The faces are as the cut leaves them, and may keep part of the boundary. r²SCAN relaxed the faces on a coarser mesh, and their energy is on the bicrystal's. The values in PBEsol and RPBE are single points on r²SCAN's structures, scaled evenly to each method's own bulk volume. The bicrystal's mesh has 84 k-points, a Gaussian smearing of 0.15 eV is extrapolated to none, and the smooth cutoff's middle is 570 eV in r²SCAN, 450 eV in PBEsol and 450 eV in RPBE. The search for lower electronic states was on for these energies.", "search": "Potentials only proposed the structures. 439 trials, many with annealing, varied the grains' slide and the boundary's number of atoms, in repeats of up to 2 coincidence cells, at the crystal's own composition. Most ran on the learned potential NEP89, and the learned potential PET-MAD ranked the best. The first two searches, which were independent, ended on the same energy. No other form came close on the potential, and r²SCAN relaxed this one. The cut is the weakest that the potential found among 64 flat and wavy ones.", "lab_check": "Our energies of conducting compounds' boundaries have no lab check, as we found no usable measurement.", "our_tests": "These are of samples from all our crystals. Of 62 boundaries searched again, about three times as long and from other seeds, 4 fell by 3 to 5% in energy and no other by over 1%. In 30, grains 1.7 times as thick changed the energy by 1.3% on average (at most 6.5%), and the excess volume by 0.03 Å (10% of its mean). Relaxing 13 again, with no symmetry and the program's own tolerances and test for saddles, left 12 within 0.5%, while one grain of the other transformed. On six, VASP's r²SCAN was within 3% of our DFT code's in the work of separation, and in the energy within 4%, or 0.003 J/m² for a twin of 0.02.", "doubts": ["Its work of separation is an upper bound, as a larger repeat or a further search may find a weaker cut."], "geometry": {"disorientation_deg": 60.0, "lower_grain's_directions": {"x": "[1-12]", "y": "[1-1-1]"}, "r²SCAN_lattice_constants_A": [2.994, 2.994, 2.994], "in_series": ["twist on (110), at 70.5° (the twist angle)"]}, "boundary_energy_J_m2": {"r²SCAN": 0.725, "PBEsol": 0.663, "RPBE": 0.592}, "work_of_separation_J_m2": {"r²SCAN": 3.18, "PBEsol": 3.36, "RPBE": 2.6}, "agreement": "The methods agree on the sign of the boundary's energy, and span 18% of r²SCAN's value. The methods agree on the sign of the work of separation, and span 24% of r²SCAN's value.", "r²SCAN_form": {"about": "A bond joins unlike atoms within 3.24 Å, so any between like atoms go uncounted. An atom is disturbed if its nearest shells, of twelve or more atoms, lie, as a root mean square, over a tenth of the shortest bond from their places in either grain. A hole's radius is the distance from its middle to the nearest nucleus. Counts are for one boundary.", "excess_volume_A3_per_A2": 0.15, "repeat_in_coincidence_cells": 1, "repeat's_area_A2": 38.0, "the_boundary's_plane_is": "no mirror or glide plane", "disturbed_atoms_per_nm2": 31.6, "net_bonds_missing_per_nm2": 10.5, "bonds_cut_in_separation_per_nm2": 21.0, "shortest_distances_A": {"bicrystal": {"Al–Al": 2.69, "Al–Ir": 2.53, "Ir–Ir": 2.74}, "bulk": {"Al–Al": 2.99, "Al–Ir": 2.59, "Ir–Ir": 2.99}}, "roomiest_hole's_radius_A": {"bicrystal": 1.9, "bulk": 1.67}}, "r²SCAN_sites": {"about": "The 4 most disturbed of the boundary's unlike sites, and then the bulk's.", "columns": ["element", "height_over_the_boundary_A", "in_each_repeat", "bonds", "shortest_bond_A", "mean_bond_A", "voronoi_volume_A3", "bader_charge_e"], "rows": [["Al", 1.0, 2, 8, 2.59, 2.65, 14.3, 2.28], ["Ir", 1.01, 2, 8, 2.59, 2.63, 14.1, -2.65], ["Ir", 1.21, 4, 7, 2.53, 2.58, 13.7, -2.16], ["Al", 1.18, 4, 7, 2.53, 2.59, 13.8, 2.23], ["Ir", "bulk", null, 8, 2.59, 2.59, 13.4, -2.33], ["Al", "bulk", null, 8, 2.59, 2.59, 13.4, 2.33]]}, "r²SCAN_structure": {"about": "The relaxed bicrystal, in Cartesian Å. One boundary lies at z = 13.91, and the other at about -1.", "cell": [[7.333, 0.0, 0.0], [0.0, 5.185, 0.0], [3.665, 1.73, 27.826]], "atoms": ["Al 1.25 1.73 0.12", "Al 3.63 5.18 0.12", "Ir 3.64 2.57 0.16", "Ir 1.25 4.34 0.16", "Al 7.31 5.21 2.16", "Al 4.91 1.71 2.16", "Ir 4.90 4.31 2.19", "Ir 7.32 2.61 2.19", "Al 2.44 3.46 2.21", "Ir 2.44 0.86 2.27", "Al 6.11 3.46 4.30", "Ir 6.11 0.87 4.31", "Al 1.21 1.74 4.31", "Al 3.68 5.18 4.31", "Ir 1.22 4.32 4.33", "Ir 3.67 2.59 4.33", "Ir 4.89 4.32 6.43", "Al 2.44 3.46 6.43", "Al 7.33 5.19 6.43", "Ir 7.33 2.59 6.43", "Al 4.89 1.73 6.43", "Ir 2.44 0.86 6.43", "Ir 6.12 0.86 8.53", "Ir 3.66 2.59 8.53", "Al 3.66 5.19 8.54", "Al 6.12 3.45 8.55", "Ir 1.22 4.32 8.55", "Al 1.22 1.73 8.55", "Ir 4.89 4.32 10.59", "Al 4.89 1.73 10.65", "Ir 7.34 2.58 10.66", "Ir 2.43 0.88 10.66", "Al 7.36 5.16 10.70", "Al 2.42 3.48 10.70", "Ir 6.08 0.85 12.70", "Ir 3.69 2.61 12.70", "Al 6.08 3.45 12.73", "Al 3.70 5.19 12.73", "Ir 8.56 4.32 12.91", "Al 8.56 1.73 12.91", "Al 4.89 1.73 14.91", "Ir 4.89 4.32 14.92", "Al 7.37 3.45 15.10", "Al 2.41 5.19 15.10", "Ir 2.42 2.61 15.13", "Ir 7.36 6.03 15.13", "Al 6.09 5.16 17.13", "Al 3.69 3.48 17.13", "Ir 6.10 2.58 17.16", "Ir 3.68 6.06 17.16", "Al 8.55 1.73 17.18", "Ir 8.55 4.32 17.24", "Ir 4.89 4.32 19.27", "Al 4.89 1.73 19.28", "Al 7.32 3.45 19.29", "Al 9.79 5.19 19.29", "Ir 9.78 2.59 19.29", "Ir 7.32 6.05 19.29", "Ir 3.67 6.05 21.39", "Ir 8.55 4.32 21.39", "Al 3.68 3.47 21.40", "Al 8.55 1.72 21.40", "Al 6.11 5.19 21.40", "Ir 6.11 2.59 21.41", "Ir 9.78 2.59 23.45", "Al 9.78 5.19 23.50", "Ir 4.90 4.34 23.52", "Ir 7.32 6.04 23.52", "Al 7.31 3.44 23.55", "Al 4.91 1.75 23.55", "Ir 8.58 4.30 25.56", "Ir 3.64 6.07 25.56", "Al 3.63 3.46 25.59", "Al 8.59 1.73 25.59", "Ir 6.11 2.60 25.76", "Al 6.11 5.19 25.77", "Al 9.78 5.19 27.77", "Ir 9.77 2.59 27.78"]}, "run_times": ["search for the boundary's low forms, on the learned potential NEP89 (in LAMMPS) and the learned potential PET-MAD, 2 runs: 354 to 387 s each on 16 vCPUs (AMD EPYC).", "r²SCAN relaxation of the bulk, in our DFT code (2 atoms): 16 s on 16 vCPUs (AMD EPYC).", "r²SCAN relaxation of one form of the boundary, with single points of it and of the perfect crystal, in our DFT code (78 atoms): 308 s on 16 vCPUs (AMD EPYC).", "r²SCAN single points of the bicrystal and the perfect crystal, in our DFT code (78 atoms): 680 s on 16 vCPUs (AMD EPYC).", "search for the weakest cut, on the learned potential PET-MAD (78 atoms): 78 s on 16 vCPUs (AMD EPYC).", "r²SCAN relaxation and single point of the cleaved cell, in our DFT code (78 atoms): 771 s on 16 vCPUs (AMD EPYC).", "PBEsol relaxation of the bulk, in our DFT code (2 atoms): 14 s on 16 vCPUs (AMD EPYC).", "PBEsol single points of the bicrystal and the perfect crystal, in our DFT code (78 atoms): 320 s on 16 vCPUs (AMD EPYC).", "PBEsol single point of the cleaved cell, in our DFT code (78 atoms): 276 s on 16 vCPUs (AMD EPYC).", "RPBE relaxation of the bulk, in our DFT code (2 atoms): 12 s on 16 vCPUs (AMD EPYC).", "RPBE single points of the bicrystal and the perfect crystal, in our DFT code (78 atoms): 375 s on 16 vCPUs (AMD EPYC).", "RPBE single point of the cleaved cell, in our DFT code (78 atoms): 735 s on 16 vCPUs (Intel Xeon)."]}